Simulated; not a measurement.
{"material": "Fm-3m GeTe(111) on Pnma BaCu₂Se₂(101)", "family": "junctions of semiconductors and insulators", "design": {"substrate": "BaCu2Se2", "film": "GeTe Fm-3m", "fit": 1}, "method": "One abrupt interface between two stoichiometric slabs in vacuum, at 0 K, with the film strained to the substrate. Indices are on the axes of each space group's standard setting. Each crystal was relaxed beforehand in r²SCAN+rVV10 in VASP. The learned potential PET-MAD ranked its faces and endings, and with D3 chose the arrangement, and but for magnetic metals and some other magnets set the film's thinning and inner displacements and each slab's far face, which DFT holds as they are. r²SCAN+rVV10 in our DFT code (PAW, 480 eV, dipole correction) relaxed up to 6 Å on each side of the interface, and the same atoms of each slab alone, for up to three pairs of endings. The values are those of the pair with the highest work of separation less the cost of its two cuts, which is the potential's less what the bare slabs gain in DFT. Band edges are those of the unstrained bulk crystals in HSE06, plus any spin–orbit shift from r²SCAN in VASP, lined up by the atoms' potentials in each slab's middle, and followed to the interface along any field there.", "check_against_measurements": {"summary": "The valence offsets were compared with published measurements on 103 pairs, whatever face was measured, and the conduction offsets on 40, many of them derived from measured gaps. They were 0.91 and 0.93 eV off (root mean square). Half of the valence offsets were within 0.38 eV, but 19 missed by over 1 eV, and the worst by 3.9 eV. Sorted afterwards, those with a face that is said to be made neutral by a partly filled plane, or with a warning of a field, did no better than predicting no change, and those with a gap of over 6 eV were about 1.2 eV off. The work and the dipole are unchecked. About a fifth of the library was added after this comparison: most of its magnets, ordered alloys and semimetals, every crystal of over 24 atoms, and those with Pr, Nd or a noble gas.", "properties": {"valence offset": {"bar": "missed, with a mean error in a change of 0.92 eV, against a bar of 0.35 and 1.76 for predicting no change", "least_change_taken_as_resolved": "0.95 eV"}, "conduction offset": {"bar": "missed, with a mean error in a change of 0.70 eV, against a bar of 0.35 and 1.42 for predicting no change", "least_change_taken_as_resolved": "0.95 eV"}}}, "known_limit": "Our DFT code often warns that a k-mesh, which is shifted off Γ, lacks the crystal's symmetry. For 107 bulk crystals with that warning, the HSE06 gaps were within 0.1 eV of VASP's. Its effect on the slabs is untested.", "warnings": ["Spin–orbit coupling may close or invert GeTe's gap, which these edges don't allow for, so they may be out by a few tenths of an eV.", "Nothing tests how far the two crystals would react in time, or whether this interface could be grown. Other faces, endings or oxygen contents can give very different values."], "caution": "Some of these results are doubtful; see the notes after them.", "substrate": {"formula": "BaCu2Se2", "space_group": "Pnma", "lattice_lengths_A": [9.511, 4.175, 10.752], "face": "(101)", "cells_in_the_ending": 1, "outer_planes_before_relaxing": "Se, CuSe at 0.4 Å, Ba at 0.8 Å, Cu at 1.1 Å", "on_the_relaxed_bare_face": "each element's outermost atom lies at a depth of 0.0 Å for Se, 0.8 Å for Cu and 0.9 Å for Ba", "hse06_gap_eV": 1.69, "r2scan_rvv10_gap_without_spin_orbit_coupling_eV": 1.0, "spin_orbit_coupling_included": true, "bare_ionisation_energy_eV": 4.74, "bare_electron_affinity_eV": 3.05}, "film": {"formula": "GeTe", "space_group": "Fm-3m", "lattice_lengths_A": [5.945, 5.945, 5.945], "face": "(111)", "cells_in_the_ending": 2, "outer_planes_before_relaxing": "Ge, Te₂ at 1.7 Å", "on_the_relaxed_bare_face": "each element's outermost atom lies at a depth of 0.0 Å for Ge and 1.3 Å for Te", "note": "The lattice lengths are the unstrained crystal's, and the bare levels the strained film's.", "hse06_gap_eV": 0.28, "r2scan_rvv10_gap_without_spin_orbit_coupling_eV": 0.12, "spin_orbit_coupling_included": true, "bare_ionisation_energy_eV": 4.4, "bare_electron_affinity_eV": 4.12}, "fit": "4 cells of GeTe(111) on 1 of BaCu₂Se₂(101), with [10-1] along [010], in 59.9 Å² and 136 atoms; the film is strained by −0.7% and −1.4% in the plane and +1.1% along its normal", "values": {"valence_offset_eV": 0.68, "conduction_offset_eV": -0.72, "work_of_separation_J_per_m2": 0.7, "shortest_distance_across_A": 2.35, "interface_dipole_eV": 0.34, "alignment": "straddling (type I), with the lower conduction edge in GeTe and the higher valence edge in GeTe"}, "standard_errors": {"valence_offset_eV": 0.19, "conduction_offset_eV": 0.19, "interface_dipole_eV": 0.34}, "definitions": {"valence_offset_eV": "The film's valence edge less the substrate's.", "conduction_offset_eV": "The film's conduction edge less the substrate's.", "work_of_separation_J_per_m2": "The energy to part the interface into two relaxed slabs, with the film still strained.", "shortest_distance_across_A": "The shortest distance between an atom of the substrate and one of the film.", "interface_dipole_eV": "How far joining raises the film's levels against the substrate's, from where a common vacuum level puts them.", "standard_errors": "Rough allowances for tied endings, a field in a slab, charge in r²SCAN's bands or a semimetal's gap on the k-mesh. They aren't statistical, and leave out the method's own error."}, "search": ["the learned potential PET-MAD, with D3's dispersion, relaxed 48 placings of 3 pairs of endings, and has a work of separation of 0.76 J/m² for this one", "BaCu₂Se₂ ends, before relaxing and in one cell of its face, in Se, CuSe at 0.4 Å, Ba at 0.8 Å, Cu at 1.1 Å", "GeTe(111) is made neutral by a partly filled outer plane, and ends, before relaxing and in 2 cells of its face, in Ge, Te₂ at 1.7 Å"], "other_endings": ["in the same DFT with BaCu₂Se₂ ending in CuSe, Se at 0.6 Å, BaCu at 1.0 Å, BaCu at 1.8 Å, which ranks 0.00 J/m² behind: valence offset +0.30 eV, conduction offset −1.11 eV, dipole −0.35 eV and work of separation 0.69 J/m², with a bare ionisation energy of 5.05 eV for BaCu₂Se₂ and Ge–Cu nearest across (its joined cell's furthest atom, of Cu, moved 0.75 Å; less sure, for charge in r²SCAN's own bands)", "in the same DFT with BaCu₂Se₂ ending in Se, BaCu at 1.3 Å, CuSe at 2.2 Å, which ranks 0.15 J/m² behind: valence offset +0.85 eV, conduction offset −0.56 eV, dipole +0.27 eV and work of separation 0.57 J/m², with a bare ionisation energy of 4.97 eV for BaCu₂Se₂ and Ge–Cu nearest across (its joined cell's furthest atom, of Se, moved 1.70 Å; less sure, for a rearranged joined cell)", "another pair of endings ties with the first, in this ranking or in the potential's alone, so its values could have come first"], "bonding": "shortest distance across 2.35 Å (Ge–Cu, the film's atom first); contacts within 1.17 times their covalent radii and 0.7 Å of both atoms' shortest: Ge–Cu 3.3 per nm² at 2.35–2.45 Å, Ge–Se 1.7 per nm² at 2.63 Å, Te–Ba 3.3 per nm² at 3.92–3.93 Å", "structure": {"cell_A": [[4.175, 0.0, 0.0], [0.0, 14.354, 0.0], [0.0, 0.0, 67.2]], "symbols": "Se Cu Se Ba Cu Cu Ba Se Cu Se Se Se Cu Ba Cu Cu Ba Cu Se Se Se Cu Se Ba Cu Cu Ba Se Cu Se Se Se Cu Ba Cu Cu Ba Cu Se Se Se Cu Se Ba Cu Cu Ba Se Cu Se Se Se Cu Ba Cu Cu Ba Cu Se Se Se Cu Se Ba Cu Cu Ba Se Cu Se Se Se Cu Ba Cu Cu Ba Cu Se Se Ge Te Te Ge Ge Te Te Ge Ge Te Te Ge Ge Te Te Ge Ge Te Te Ge Ge Te Te Ge Ge Te Te Ge Ge Te Te Ge Ge Te Te Ge Ge Te Te Ge Ge Te Te Ge Ge Te Te Ge Ge Te Te Ge Ge Te Te Ge", "substrate_atoms": 80, "positions_from_the_learned_potential_A": [[1.04, 11.68, 7.1], [3.12, 10.81, 7.84], [1.05, 5.33, 7.43], [3.13, 13.87, 8.29], [1.04, 3.33, 8.59], [3.14, 5.09, 8.63], [1.04, 7.9, 9.16], [3.13, 2.4, 9.43], [1.04, 11.44, 9.66], [3.13, 10.13, 10.13], [1.05, 13.66, 10.84], [3.13, 6.23, 11.08], [3.13, 0.75, 11.31], [1.04, 3.61, 11.68], [3.13, 8.49, 12.05], [1.04, 6.86, 12.46], [3.13, 11.82, 12.79], [1.04, 0.38, 13.07], [1.04, 9.2, 13.26], [3.13, 1.75, 13.57], [1.04, 5.24, 14.36], [3.13, 4.0, 14.59], [1.04, 13.04, 14.92], [3.13, 7.5, 15.32], [1.04, 10.48, 15.37], [3.13, 12.97, 16.17], [1.04, 1.6, 16.23], [3.13, 10.41, 16.63], [1.04, 5.1, 16.96], [3.13, 3.86, 17.19], [1.04, 7.35, 17.97], [3.13, 14.25, 18.28], [3.13, 8.72, 18.47], [1.04, 11.63, 18.76], [3.13, 2.24, 19.09], [1.04, 0.56, 19.58], [3.13, 5.52, 19.91], [1.04, 8.44, 20.2], [1.04, 2.9, 20.39], [3.13, 9.8, 20.7], [1.04, 13.29, 21.48], [3.13, 12.05, 21.71], [1.04, 6.74, 22.04], [3.13, 1.2, 22.44], [1.04, 4.18, 22.5], [3.13, 6.67, 23.3], [1.04, 9.65, 23.35], [3.13, 4.11, 23.75], [1.04, 13.15, 24.08], [3.13, 11.91, 24.31], [1.04, 1.05, 25.1], [3.13, 7.95, 25.41], [3.13, 2.42, 25.6], [1.04, 5.33, 25.88], [3.13, 10.29, 26.21], [1.04, 8.61, 26.7], [3.13, 13.57, 27.04], [1.04, 2.13, 27.32], [1.04, 10.95, 27.51], [3.13, 3.5, 27.82], [1.04, 6.99, 28.61], [3.13, 5.75, 28.83], [1.04, 0.44, 29.16], [3.13, 9.25, 29.56], [1.04, 12.24, 29.62], [3.13, 0.42, 30.41], [1.04, 3.42, 30.4], [3.13, 12.19, 30.84], [1.04, 6.85, 31.23], [3.13, 5.65, 31.43], [1.06, 9.02, 32.28], [3.13, 1.63, 32.53], [3.17, 10.45, 32.63], [1.04, 13.41, 33.03], [3.13, 4.06, 33.3], [1.05, 2.4, 33.52], [3.14, 7.28, 34.28], [1.04, 10.32, 34.42], [1.04, 4.61, 34.54], [3.12, 11.64, 34.7], [1.04, 11.45, 60.1], [3.13, 10.21, 58.72], [1.04, 6.62, 58.69], [3.13, 12.7, 57.15], [1.04, 9.14, 56.67], [1.04, 11.43, 55.1], [3.13, 7.86, 55.19], [1.04, 6.7, 53.4], [3.13, 10.29, 53.4], [3.13, 12.68, 51.67], [1.04, 9.1, 51.67], [3.13, 7.9, 49.93], [1.04, 11.49, 49.93], [1.04, 6.7, 48.2], [3.13, 10.29, 48.2], [1.04, 9.1, 46.46], [3.13, 12.68, 46.46], [3.13, 7.9, 44.73], [1.04, 11.49, 44.73], [3.13, 10.29, 42.99], [1.04, 6.7, 42.99], [1.04, 9.05, 41.3], [3.13, 12.69, 41.25], [1.04, 11.78, 39.58], [3.13, 7.92, 39.46], [3.13, 10.32, 38.0], [1.04, 6.86, 37.61], [1.04, 9.33, 36.55], [1.04, 4.27, 60.1], [3.13, 3.03, 58.72], [1.04, 13.8, 58.69], [3.13, 5.52, 57.15], [1.04, 1.96, 56.67], [1.04, 4.26, 55.1], [3.13, 0.69, 55.19], [1.04, 13.88, 53.4], [3.13, 3.11, 53.4], [3.13, 5.51, 51.67], [1.04, 1.92, 51.67], [3.13, 0.72, 49.93], [1.04, 4.31, 49.93], [1.04, 13.88, 48.2], [3.13, 3.11, 48.2], [1.04, 1.92, 46.46], [3.13, 5.51, 46.46], [3.13, 0.72, 44.73], [1.04, 4.31, 44.73], [3.13, 3.11, 42.99], [1.04, 13.88, 42.99], [1.04, 1.98, 41.3], [3.13, 5.46, 41.26], [1.04, 4.29, 39.76], [3.13, 0.69, 39.1], [3.13, 3.15, 37.55], [1.04, 13.83, 37.64], [1.04, 2.39, 35.96]], "relaxed_positions_A": [[1.04, 11.68, 7.1], [3.12, 10.81, 7.84], [1.05, 5.33, 7.43], [3.13, 13.87, 8.29], [1.04, 3.33, 8.59], [3.14, 5.09, 8.63], [1.04, 7.9, 9.16], [3.13, 2.4, 9.43], [1.04, 11.44, 9.66], [3.13, 10.13, 10.13], [1.05, 13.66, 10.84], [3.13, 6.23, 11.08], [3.13, 0.75, 11.31], [1.04, 3.61, 11.68], [3.13, 8.49, 12.05], [1.04, 6.86, 12.46], [3.13, 11.82, 12.79], [1.04, 0.38, 13.07], [1.04, 9.2, 13.26], [3.13, 1.75, 13.57], [1.04, 5.24, 14.36], [3.13, 4.0, 14.59], [1.04, 13.04, 14.92], [3.13, 7.5, 15.32], [1.04, 10.48, 15.37], [3.13, 12.97, 16.17], [1.04, 1.6, 16.23], [3.13, 10.41, 16.63], [1.04, 5.1, 16.96], [3.13, 3.86, 17.19], [1.04, 7.35, 17.97], [3.13, 14.25, 18.28], [3.13, 8.72, 18.47], [1.04, 11.63, 18.76], [3.13, 2.24, 19.09], [1.04, 0.56, 19.58], [3.13, 5.52, 19.91], [1.04, 8.44, 20.2], [1.04, 2.9, 20.39], [3.13, 9.8, 20.7], [1.04, 13.29, 21.48], [3.13, 12.05, 21.71], [1.04, 6.74, 22.04], [3.13, 1.2, 22.44], [1.04, 4.18, 22.5], [3.13, 6.67, 23.3], [1.04, 9.65, 23.35], [3.13, 4.11, 23.75], [1.04, 13.15, 24.08], [3.13, 11.91, 24.31], [1.04, 1.05, 25.1], [3.13, 7.95, 25.41], [3.13, 2.42, 25.6], [1.04, 5.33, 25.88], [3.13, 10.29, 26.21], [1.04, 8.61, 26.7], [3.13, 13.57, 27.04], [1.04, 2.13, 27.32], [1.04, 10.95, 27.51], [3.13, 3.5, 27.82], [1.04, 6.99, 28.61], [3.13, 5.75, 28.83], [1.04, 0.44, 29.16], [3.13, 9.25, 29.56], [1.04, 12.24, 29.62], [3.13, 0.36, 30.43], [1.04, 3.4, 30.42], [3.13, 12.16, 30.85], [1.04, 6.84, 31.26], [3.13, 5.64, 31.45], [1.05, 9.02, 32.28], [3.13, 1.58, 32.55], [3.14, 10.43, 32.66], [1.04, 13.38, 33.05], [3.13, 4.03, 33.31], [1.04, 2.41, 33.53], [3.13, 7.29, 34.31], [1.04, 10.3, 34.44], [1.04, 4.61, 34.55], [3.13, 11.59, 34.74], [1.04, 11.45, 60.05], [3.13, 10.22, 58.67], [1.04, 6.63, 58.64], [3.13, 12.7, 57.1], [1.04, 9.15, 56.61], [1.04, 11.44, 55.05], [3.13, 7.87, 55.13], [1.04, 6.71, 53.35], [3.13, 10.3, 53.35], [3.13, 12.69, 51.61], [1.04, 9.1, 51.61], [3.13, 7.91, 49.88], [1.04, 11.49, 49.88], [1.04, 6.71, 48.14], [3.13, 10.3, 48.14], [1.04, 9.1, 46.41], [3.13, 12.69, 46.41], [3.13, 7.91, 44.67], [1.04, 11.49, 44.67], [3.13, 10.3, 42.94], [1.04, 6.71, 42.94], [1.04, 9.04, 41.23], [3.13, 12.75, 41.24], [1.04, 11.84, 39.57], [3.13, 7.93, 39.43], [3.13, 10.34, 38.0], [1.04, 6.83, 37.61], [1.04, 9.3, 36.56], [1.04, 4.28, 60.05], [3.13, 3.04, 58.67], [1.04, 13.81, 58.64], [3.13, 5.53, 57.1], [1.04, 1.97, 56.61], [1.04, 4.26, 55.05], [3.13, 0.69, 55.13], [1.04, 13.89, 53.35], [3.13, 3.12, 53.35], [3.13, 5.51, 51.61], [1.04, 1.93, 51.61], [3.13, 0.73, 49.88], [1.04, 4.32, 49.88], [1.04, 13.89, 48.14], [3.13, 3.12, 48.14], [1.04, 1.93, 46.41], [3.13, 5.51, 46.41], [3.13, 0.73, 44.67], [1.04, 4.32, 44.67], [3.13, 3.12, 42.94], [1.04, 13.89, 42.94], [1.04, 1.95, 41.23], [3.13, 5.46, 41.22], [1.04, 4.29, 39.73], [3.13, 0.72, 39.09], [3.13, 3.2, 37.59], [1.04, 13.84, 37.64], [1.04, 2.41, 35.99]], "largest_force_eV_per_A": 0.038}, "notes_on_the_results": {"warnings": ["The slab of BaCu₂Se₂ carries a field, by which its levels are put 0.12 eV higher at the interface than in its middle. The values are less sure for that.", "GeTe's bare levels, and so the dipole, are those of its partly filled plane, and may be far from a real surface's. So may the line-up, where the crystals hardly bond."]}, "run_times": ["structure search with the learned potential PET-MAD and D3 (136 atoms): 278 s on 16 vCPUs (AMD EPYC).", "r²SCAN+rVV10 potentials and edges of a bulk crystal in our DFT code, 2 runs (2 to 20 atoms): 3 to 10 s each on 16 vCPUs (AMD EPYC).", "HSE06 band edges of a bulk crystal in our DFT code (20 atoms): 23 s on 60 vCPUs (AMD EPYC).", "HSE06 band edges of a bulk crystal in our DFT code (2 atoms): 5 s on 16 vCPUs (AMD EPYC).", "r²SCAN+rVV10 relaxation of a slab in our DFT code, 7 runs (56 to 136 atoms): 96 to 1,232 s each on 16 vCPUs (AMD EPYC, Intel Xeon).", "r²SCAN+rVV10 single point of a slab in our DFT code, 7 runs (56 to 136 atoms): 42 to 432 s each on 16 vCPUs (AMD EPYC, Intel Xeon)."]}